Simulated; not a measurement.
{"material": "Pm-3m PdCu₃(111) on R-3m LiRhO₂(0001)", "family": "metals on semiconductors and insulators", "design": {"substrate": "LiRhO2", "film": "PdCu3", "fit": 1}, "method": "One abrupt interface between two stoichiometric slabs in vacuum, at 0 K, with the film strained to the substrate. Indices are on the axes of each space group's standard setting. Each crystal was relaxed beforehand in r²SCAN+rVV10 in VASP. The learned potential PET-MAD ranked its faces and endings, and with D3 chose the arrangement, and but for magnetic metals and some other magnets set the film's thinning and inner displacements and each slab's far face, which DFT holds as they are. r²SCAN+rVV10 in our DFT code (PAW, 480 eV, dipole correction) relaxed up to 6 Å on each side of the interface, and the same atoms of each slab alone, for up to three pairs of endings. The values are those of the pair with the highest work of separation less the cost of its two cuts, which is the potential's less what the bare slabs gain in DFT. Band edges are those of the unstrained bulk crystals in HSE06, plus any spin–orbit shift from r²SCAN in VASP, lined up by the atoms' potentials in each slab's middle, and followed to the interface along any field there.", "check_against_measurements": {"summary": "The barriers were compared with published measurements on 249 pairs, whatever face was measured and with a pair's two barriers related by its measured gap, and were 0.45 eV off for electrons and 0.53 for holes (root mean square), with the largest misses on wide gaps. Their differences between two substrates under one metal beat predicting none, though for electrons only narrowly without the gaps of over 5 eV, but those between two metals on one substrate didn't: they were 0.44 eV off against 0.38, though 70% of those measured at 0.2 eV or more had the right sign. The works were compared with those of 62 pairs, mostly from liquid drops on ceramics or glass and then raised by 28% (the median by which the solid metals' calculated surface energies exceed their liquids' measured surface tensions), and were 0.76 J/m² too high on average, most of all on nitrides, SiC and diamond, and their differences were worse than predicting none (1.04 against 0.54 J/m²). The dipole is unchecked. Where two metals' barriers were calculated to differ by 0.65 eV or more, the measured difference was typically a third of that, so a ranking of metals is the calculation's, and may not hold in real contacts. The 25 electron barriers that were calculated at 0.6 eV or less, with 1.5 eV or more for holes, were 0.5 eV too low on average. About a fifth of the library was added after this comparison: most of its magnets, ordered alloys and semimetals, every crystal of over 24 atoms, and those with Pr, Nd or a noble gas. Eleven electron barriers with those metals, seven of them Cr's, were then 0.77 eV off, or 0.43 without Cr on BN, which was 2.2 eV too low. Three more were stopped unfinished.", "properties": {"electron barrier": {"bar": "missed, with an error in a change of substrate of 0.63 eV, against a bar of 0.40 and 1.31 for predicting no change", "least_change_taken_as_resolved": "0.65 eV"}, "hole barrier": {"bar": "missed, with an error in a change of substrate of 0.80 eV, against a bar of 0.40 and 1.71 for predicting no change", "least_change_taken_as_resolved": "0.8 eV"}}, "failed": {"a barrier's change between two metals on one substrate": "an error of 0.44 eV, against a bar of 0.40 and 0.38 for predicting no change", "work of separation": "an error in a change of 1.04 J/m², against a bar of 0.45 and 0.54 for predicting no change"}}, "known_limit": "Against measurements of liquid metals on crystals with a gap, this method's works of separation did worse than predicting no change. They are those of ideal, clean faces, and can be many times the measured ones, above all on diamond, SiC and nitrides. Our DFT code often warns that a k-mesh, which is shifted off Γ, lacks the crystal's symmetry. For 107 bulk crystals with that warning, the HSE06 gaps were within 0.1 eV of VASP's. Its effect on the slabs is untested.", "warnings": ["Nothing tests how far the two crystals would react in time, or whether this interface could be grown. Other faces, endings or oxygen contents can give very different values."], "caution": "Some of these results are doubtful; see the notes after them.", "substrate": {"formula": "LiRhO2", "space_group": "R-3m", "lattice_lengths_A": [3.034, 3.034, 13.973], "face": "(0001)", "cells_in_the_ending": 2, "outer_planes_before_relaxing": "Li, O₂ at 1.2 Å, Rh₂ at 2.3 Å", "on_the_relaxed_bare_face": "each element's outermost atom lies at a depth of 0.0 Å for Li, 0.8 Å for O and 1.9 Å for Rh", "hse06_gap_eV": 3.38, "r2scan_rvv10_gap_without_spin_orbit_coupling_eV": 1.85, "spin_orbit_coupling_included": true, "bare_ionisation_energy_eV": 3.8, "bare_electron_affinity_eV": 0.42}, "film": {"formula": "PdCu3", "space_group": "Pm-3m", "lattice_lengths_A": [3.665, 3.665, 3.665], "face": "(111)", "cells_in_the_ending": 1, "outer_planes_before_relaxing": "PdCu₃, PdCu₃ at 2.1 Å", "on_the_relaxed_bare_face": "each element's outermost atom lies at a depth of 0.0 Å for Pd and 0.1 Å for Cu", "note": "The lattice lengths are the unstrained crystal's, and the bare levels the strained film's.", "bare_work_function_eV": 4.85}, "fit": "2 cells of PdCu₃(111) on 6 of LiRhO₂(0001), with [10-1] along [10-10], in 47.8 Å² and 144 atoms; the film is strained by +1.4% and +1.4% in the plane and −0.7% along its normal", "values": {"electron_barrier_eV": 2.22, "hole_barrier_eV": 1.17, "work_of_separation_J_per_m2": 0.77, "shortest_distance_across_A": 2.47, "interface_dipole_eV": 2.22}, "standard_errors": {}, "definitions": {"electron_barrier_eV": "The substrate's conduction edge less the Fermi level.", "hole_barrier_eV": "The Fermi level less the substrate's valence edge.", "work_of_separation_J_per_m2": "The energy to part the interface into two relaxed slabs, with the film still strained.", "shortest_distance_across_A": "The shortest distance between an atom of the substrate and one of the film.", "interface_dipole_eV": "How far joining raises the film's levels against the substrate's, from where a common vacuum level puts them."}, "search": ["the learned potential PET-MAD, with D3's dispersion, relaxed 32 placings, and has a work of separation of 1.03 J/m² for this one", "LiRhO₂(0001) is made neutral by a partly filled outer plane, and ends, before relaxing and in 2 cells of its face, in Li, O₂ at 1.2 Å, Rh₂ at 2.3 Å", "PdCu₃ ends, before relaxing and in one cell of its face, in PdCu₃, PdCu₃ at 2.1 Å"], "other_endings": [], "bonding": "shortest distance across 2.47 Å (Cu–Li, the film's atom first); contacts within 1.17 times their covalent radii and 0.7 Å of both atoms' shortest: Cu–Li 6.3 per nm² at 2.47–2.49 Å, Pd–Li 6.3 per nm² at 2.73–2.75 Å", "structure": {"cell_A": [[0.0, 5.256, 0.0], [-9.103, 0.0, 0.0], [0.0, 0.0, 44.8]], "symbols": "Li O O Rh Rh O O Li Li O O Rh Rh O O Li Li O O Rh Rh O O Li Li O O Rh Rh O O Li Li O O Rh Rh O O Li Li O O Rh Rh O O Li Li O O Rh Rh O O Li Li O O Rh Rh O O Li Li O O Rh Rh O O Li Li O O Rh Rh O O Li Li O O Rh Rh O O Li Li O O Rh Rh O O Li Pd Cu Cu Cu Pd Cu Cu Cu Pd Cu Cu Cu Pd Cu Cu Cu Pd Cu Cu Cu Pd Cu Cu Cu Pd Cu Cu Cu Pd Cu Cu Cu Pd Cu Cu Cu Pd Cu Cu Cu Pd Cu Cu Cu Pd Cu Cu Cu", "substrate_atoms": 96, "positions_from_the_learned_potential_A": [[-6.07, 3.55, 7.22], [-4.55, 2.68, 7.99], [-6.07, 5.22, 8.06], [-6.07, 1.75, 9.08], [-4.55, 4.39, 9.15], [-4.55, 0.91, 10.19], [-6.07, 3.47, 10.22], [-4.55, 2.63, 11.43], [-6.06, 5.25, 11.45], [-6.07, 1.75, 12.67], [-4.55, 4.38, 12.67], [-4.55, 0.88, 13.75], [-6.07, 3.5, 13.75], [-6.07, 5.26, 14.84], [-4.55, 2.63, 14.84], [-6.07, 1.75, 16.08], [-4.55, 4.38, 16.08], [-4.55, 0.88, 17.32], [-6.07, 3.5, 17.32], [-6.07, 5.26, 18.41], [-4.55, 2.63, 18.41], [-4.55, 4.38, 19.49], [-6.07, 1.75, 19.49], [-4.55, 0.9, 20.74], [-6.07, 3.51, 20.76], [-6.07, 5.23, 21.97], [-4.56, 2.66, 21.93], [-4.55, 4.39, 23.07], [-6.07, 1.74, 23.02], [-6.07, 3.47, 24.12], [-4.55, 0.91, 24.07], [-4.54, 2.59, 25.04], [-3.03, 3.55, 7.22], [-1.52, 2.68, 7.99], [-3.04, 5.22, 8.06], [-3.04, 1.75, 9.08], [-1.52, 4.39, 9.15], [-1.52, 0.91, 10.19], [-3.04, 3.47, 10.22], [-1.51, 2.63, 11.43], [-3.03, 5.25, 11.45], [-3.03, 1.75, 12.67], [-1.52, 4.38, 12.67], [-1.52, 0.88, 13.75], [-3.03, 3.5, 13.75], [-3.03, 5.26, 14.84], [-1.52, 2.63, 14.84], [-3.03, 1.75, 16.08], [-1.52, 4.38, 16.08], [-1.52, 0.88, 17.32], [-3.03, 3.5, 17.32], [-3.03, 5.26, 18.41], [-1.52, 2.63, 18.41], [-1.52, 4.38, 19.49], [-3.03, 1.75, 19.49], [-1.51, 0.9, 20.74], [-3.03, 3.52, 20.75], [-3.03, 5.23, 21.96], [-1.51, 2.66, 21.93], [-1.52, 4.39, 23.07], [-3.04, 1.75, 23.01], [-3.04, 3.47, 24.13], [-1.52, 0.91, 24.07], [-1.53, 2.6, 25.04], [-9.1, 3.55, 7.22], [-7.59, 2.68, 7.99], [-0.0, 5.22, 8.06], [-0.0, 1.75, 9.08], [-7.59, 4.39, 9.15], [-7.59, 0.91, 10.19], [-0.0, 3.47, 10.22], [-7.58, 2.63, 11.43], [-9.1, 5.25, 11.45], [-9.1, 1.75, 12.67], [-7.59, 4.38, 12.67], [-7.59, 0.88, 13.75], [-9.1, 3.5, 13.75], [-9.1, 5.26, 14.84], [-7.59, 2.63, 14.84], [-9.1, 1.75, 16.08], [-7.59, 4.38, 16.08], [-7.59, 0.88, 17.32], [-9.1, 3.5, 17.32], [-9.1, 5.26, 18.41], [-7.59, 2.63, 18.41], [-7.59, 4.38, 19.49], [-9.1, 1.75, 19.49], [-7.58, 0.89, 20.74], [-0.0, 3.52, 20.76], [-0.0, 5.23, 21.97], [-7.59, 2.66, 21.94], [-7.59, 4.39, 23.08], [-9.1, 1.75, 23.02], [-0.0, 3.47, 24.12], [-7.59, 0.91, 24.1], [-7.59, 2.59, 25.04], [-6.1, 3.45, 37.58], [-3.8, 4.73, 37.52], [-6.14, 0.82, 37.52], [-3.8, 2.17, 37.52], [-4.58, 0.82, 35.49], [-6.85, 4.75, 35.48], [-4.59, 3.44, 35.48], [-6.85, 2.14, 35.48], [-7.61, 0.82, 33.41], [-5.33, 2.13, 33.4], [-7.62, 3.44, 33.4], [-5.33, 4.76, 33.4], [-6.09, 3.44, 31.32], [-3.81, 4.76, 31.33], [-6.08, 0.81, 31.34], [-3.82, 2.12, 31.33], [-4.56, 0.8, 29.23], [-6.84, 4.79, 29.26], [-4.56, 3.45, 29.26], [-6.88, 2.09, 29.29], [-7.61, 0.81, 27.11], [-5.41, 2.18, 27.3], [-3.02, 0.83, 27.14], [-5.35, 4.73, 27.14], [-1.54, 0.82, 37.58], [-8.35, 2.1, 37.52], [-1.58, 3.44, 37.52], [-8.35, 4.79, 37.52], [-0.03, 3.44, 35.49], [-2.3, 2.12, 35.48], [-0.04, 0.82, 35.48], [-2.3, 4.77, 35.48], [-3.06, 3.44, 33.41], [-0.78, 4.76, 33.4], [-3.06, 0.82, 33.4], [-0.78, 2.13, 33.4], [-1.54, 0.82, 31.31], [-8.38, 2.13, 31.34], [-1.56, 3.45, 31.34], [-8.36, 4.76, 31.34], [-0.04, 3.46, 29.29], [-2.33, 2.15, 29.25], [-9.09, 0.8, 29.26], [-2.29, 4.77, 29.22], [-3.06, 3.45, 27.14], [-0.79, 4.76, 27.16], [-7.57, 3.46, 27.32], [-0.78, 2.06, 27.31]], "relaxed_positions_A": [[-6.07, 3.55, 7.22], [-4.55, 2.68, 7.99], [-6.07, 5.22, 8.06], [-6.07, 1.75, 9.08], [-4.55, 4.39, 9.15], [-4.55, 0.91, 10.19], [-6.07, 3.47, 10.22], [-4.55, 2.63, 11.43], [-6.06, 5.25, 11.45], [-6.07, 1.75, 12.67], [-4.55, 4.38, 12.67], [-4.55, 0.88, 13.75], [-6.07, 3.5, 13.75], [-6.07, 5.26, 14.84], [-4.55, 2.63, 14.84], [-6.07, 1.75, 16.08], [-4.55, 4.38, 16.08], [-4.55, 0.88, 17.32], [-6.07, 3.5, 17.32], [-6.07, 5.26, 18.41], [-4.55, 2.63, 18.41], [-4.55, 4.38, 19.49], [-6.07, 1.75, 19.49], [-4.55, 0.89, 20.73], [-6.07, 3.51, 20.75], [-6.07, 5.23, 21.99], [-4.56, 2.65, 21.97], [-4.55, 4.39, 23.08], [-6.07, 1.74, 23.04], [-6.07, 3.47, 24.13], [-4.55, 0.9, 24.09], [-4.54, 2.6, 25.03], [-3.03, 3.55, 7.22], [-1.52, 2.68, 7.99], [-3.04, 5.22, 8.06], [-3.04, 1.75, 9.08], [-1.52, 4.39, 9.15], [-1.52, 0.91, 10.19], [-3.04, 3.47, 10.22], [-1.51, 2.63, 11.43], [-3.03, 5.25, 11.45], [-3.03, 1.75, 12.67], [-1.52, 4.38, 12.67], [-1.52, 0.88, 13.75], [-3.03, 3.5, 13.75], [-3.03, 5.26, 14.84], [-1.52, 2.63, 14.84], [-3.03, 1.75, 16.08], [-1.52, 4.38, 16.08], [-1.52, 0.88, 17.32], [-3.03, 3.5, 17.32], [-3.03, 5.26, 18.41], [-1.52, 2.63, 18.41], [-1.52, 4.38, 19.49], [-3.03, 1.75, 19.49], [-1.52, 0.89, 20.73], [-3.03, 3.51, 20.75], [-3.03, 5.24, 21.99], [-1.51, 2.65, 21.97], [-1.52, 4.39, 23.09], [-3.04, 1.74, 23.04], [-3.04, 3.47, 24.15], [-1.52, 0.9, 24.09], [-1.53, 2.61, 25.03], [-9.1, 3.55, 7.22], [-7.59, 2.68, 7.99], [-0.0, 5.22, 8.06], [-0.0, 1.75, 9.08], [-7.59, 4.39, 9.15], [-7.59, 0.91, 10.19], [-0.0, 3.47, 10.22], [-7.58, 2.63, 11.43], [-9.1, 5.25, 11.45], [-9.1, 1.75, 12.67], [-7.59, 4.38, 12.67], [-7.59, 0.88, 13.75], [-9.1, 3.5, 13.75], [-9.1, 5.26, 14.84], [-7.59, 2.63, 14.84], [-9.1, 1.75, 16.08], [-7.59, 4.38, 16.08], [-7.59, 0.88, 17.32], [-9.1, 3.5, 17.32], [-9.1, 5.26, 18.41], [-7.59, 2.63, 18.41], [-7.59, 4.38, 19.49], [-9.1, 1.75, 19.49], [-7.59, 0.89, 20.73], [0.0, 3.51, 20.75], [-0.0, 5.23, 21.99], [-7.59, 2.65, 21.97], [-7.59, 4.39, 23.09], [-9.1, 1.74, 23.05], [-0.0, 3.47, 24.14], [-7.59, 0.9, 24.11], [-7.58, 2.61, 25.03], [-6.11, 3.44, 37.62], [-3.81, 4.72, 37.56], [-6.15, 0.81, 37.56], [-3.81, 2.16, 37.56], [-4.59, 0.81, 35.53], [-6.86, 4.74, 35.52], [-4.6, 3.44, 35.52], [-6.86, 2.14, 35.52], [-7.62, 0.81, 33.45], [-5.35, 2.13, 33.44], [-7.63, 3.44, 33.44], [-5.35, 4.76, 33.44], [-6.09, 3.44, 31.36], [-3.81, 4.75, 31.37], [-6.08, 0.81, 31.37], [-3.82, 2.12, 31.37], [-4.56, 0.8, 29.28], [-6.84, 4.78, 29.3], [-4.56, 3.45, 29.29], [-6.88, 2.08, 29.32], [-7.61, 0.81, 27.12], [-5.4, 2.17, 27.33], [-3.02, 0.82, 27.19], [-5.35, 4.72, 27.2], [-1.55, 0.81, 37.62], [-8.36, 2.09, 37.56], [-1.6, 3.44, 37.56], [-8.36, 4.79, 37.56], [-0.04, 3.44, 35.53], [-2.31, 2.12, 35.52], [-0.05, 0.81, 35.52], [-2.31, 4.77, 35.52], [-3.07, 3.44, 33.45], [-0.79, 4.75, 33.44], [-3.07, 0.81, 33.44], [-0.79, 2.13, 33.44], [-1.54, 0.82, 31.35], [-8.37, 2.13, 31.38], [-1.56, 3.45, 31.38], [-8.36, 4.76, 31.38], [-0.04, 3.45, 29.33], [-2.32, 2.15, 29.29], [-9.09, 0.79, 29.29], [-2.3, 4.77, 29.26], [-3.06, 3.44, 27.16], [-0.79, 4.76, 27.21], [-7.57, 3.45, 27.36], [-0.78, 2.07, 27.34]], "largest_force_eV_per_A": 0.012}, "notes_on_the_results": {"warnings": ["LiRhO₂'s bare levels, and so the dipole, are those of its partly filled plane, and may be far from a real surface's. So may the line-up, where the crystals hardly bond."]}, "run_times": ["structure search with the learned potential PET-MAD and D3 (144 atoms): 311 s on 16 vCPUs (AMD EPYC).", "r²SCAN+rVV10 potentials and edges of a bulk crystal in our DFT code (4 atoms): 7 s on 16 vCPUs (AMD EPYC).", "HSE06 band edges of a bulk crystal in our DFT code (4 atoms): 5 s on 16 vCPUs (AMD EPYC).", "r²SCAN+rVV10 relaxation of a slab in our DFT code, 3 runs (48 to 144 atoms): 38 to 428 s each on 16 vCPUs (AMD EPYC, Intel Xeon).", "r²SCAN+rVV10 single point of a slab in our DFT code, 3 runs (48 to 144 atoms): 111 to 345 s each on 16 vCPUs (AMD EPYC, Intel Xeon)."]}